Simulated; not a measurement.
{"series": "Reactions of SiCl3(CH2CH2CH3), by its Si–Cl, at models of a dielectric's sites", "what_changes": "the site", "about": "These values are gathered from the members' own records, and the series may have further members that aren't given here. A pair of members is compared in the methods that have both. The methods disagree on it if two put it in opposite orders, each by more than any stated margin, and it's otherwise too close to tell if one is within that margin. Signs are counted likewise. A percentage is null where the mean size is within the margin. Agreement between methods doesn't show that they're right.", "quantities": [{"quantity": "the reaction's enthalpy at 298 K, in kJ/mol", "methods_and_checks": ["Single points in def2-TZVPD in PySCF, on ωB97X-D3(BJ) structures (or in a few cases ωB97X-V's) that the learned potential OrbMol-v2 proposed, with harmonic thermal terms. Each is one reaction of free molecules in the gas, which was listed by rule, and the pair may react faster in another way. Against measurements on small molecules, ωB97M-V missed three of our five marks. Its reaction enthalpies are off by 7 kJ/mol on average (8%) in 27 cases with no transition metal, which passed, and by 20 (24%) in 14 with one, which missed. Its 16 rates of abstraction are off threefold on average, which passed. Its 12 other rates are off twentyfold, and their changes between like cases by 106%, which missed. The worst are its only two of transition metals: Ti(NMe2)4 with NH3 is ten million times too slow, for no known reason, and Fe(CO)4 with H2, which changes spin, 20,000 times too fast. Its 20 activation energies are off by 7 kJ/mol (42%), which missed. In that order CCSD(T), which lacks that Ti case, is off by 6%, 16%, elevenfold, eightfold and 21%. Four more cases have no calculated rate. Nearly all the rates are of silanes and germanes, and none is of Mo, W, Ru, Rh or Ir, nor of an exchange between centres, a silylation, an addition to an oxo or a transfer of O. The second reactant is a small molecule that stands for one site of a surface, and its other groups only cap the bonds that would go on into the solid. It's free in the gas, so it lacks the solid's stiffness, crowding and neighbouring sites, and a cap that bends round and binds can set a value or a trend. Each molecule is taken as a monomer, though some dimerise, as many of Al's do. No site's model was checked against a measurement on a surface. So a small difference between two sites may be chance."], "members": [{"member": "a K centre, which is a threefold Si with an unpaired electron (silicon nitride, as Si(NH2)3): SiCl3(CH2CH2CH3) + Si(NH2)3 → SiCl2(CH2CH2CH3) + SiCl(NH2)3", "ωB97M-V": -31.6, "PW6B95-D3(BJ)": -32.0, "PBE0-D3(BJ)": -30.7, "r²SCAN-D4": -30.0}, {"member": "a carbosilane ring of two Si (a low-k SiOCH, as cyclo[CH2SiH2CH2SiH2]), at its Si–C: SiCl3(CH2CH2CH3) + cyclo[CH2SiH2CH2SiH2] → SiCl2(CH2CH2CH3)(CH2SiH2CH2SiH2Cl)", "ωB97M-V": -105.5, "PW6B95-D3(BJ)": -100.1, "PBE0-D3(BJ)": -105.7, "r²SCAN-D4": -101.3}, {"member": "a fluoride (silica, as SiF(OSiH3)3), at its Si–F: SiCl3(CH2CH2CH3) + SiF(OSiH3)3 → SiFCl2(CH2CH2CH3) + SiCl(OSiH3)3", "ωB97M-V": 2.6, "PW6B95-D3(BJ)": 5.1, "PBE0-D3(BJ)": 4.5, "r²SCAN-D4": 1.5}, {"member": "a geminal silanol (silica, as Si(OH)2(OSiH3)2), at its H–OSi(OH)(OSiH3)2: SiCl3(CH2CH2CH3) + Si(OH)2(OSiH3)2 → Si(OH)(OSiH3)2(OSiCl2(CH2CH2CH3)) + HCl", "note": "Its own record has doubts.", "ωB97M-V": -43.1, "PW6B95-D3(BJ)": -47.0, "PBE0-D3(BJ)": -37.7, "r²SCAN-D4": -39.2}, {"member": "a hydride (silica, as SiH(OSiH3)3), at its H–Si(OSiH3)3: SiCl3(CH2CH2CH3) + SiH(OSiH3)3 → Si(OSiH3)3(SiCl2(CH2CH2CH3)) + HCl", "ωB97M-V": 105.4, "PW6B95-D3(BJ)": 94.9, "PBE0-D3(BJ)": 90.2, "r²SCAN-D4": 102.2}, {"member": "a hydride (silica, as SiH(OSiH3)3), at its Si–H: SiCl3(CH2CH2CH3) + SiH(OSiH3)3 → SiHCl2(CH2CH2CH3) + SiCl(OSiH3)3", "ωB97M-V": -5.7, "PW6B95-D3(BJ)": -3.7, "PBE0-D3(BJ)": -5.8, "r²SCAN-D4": -7.7}, {"member": "a hydride on nitride (silicon nitride, as SiH(NH2)3), at its Si–H: SiCl3(CH2CH2CH3) + SiH(NH2)3 → SiHCl2(CH2CH2CH3) + SiCl(NH2)3", "ωB97M-V": -17.9, "PW6B95-D3(BJ)": -17.5, "PBE0-D3(BJ)": -17.8, "r²SCAN-D4": -18.1}, {"member": "a hydroperoxide (silica, as Si(OOH)(OSiH3)3), at its H–OOSi(OSiH3)3: SiCl3(CH2CH2CH3) + Si(OOH)(OSiH3)3 → Si(OSiH3)3(OOSiCl2(CH2CH2CH3)) + HCl", "ωB97M-V": -15.6, "PW6B95-D3(BJ)": -15.4, "PBE0-D3(BJ)": -8.4, "r²SCAN-D4": -15.0}, {"member": "a lone silanol (silica, as Si(OH)(OSiH3)3), at its H–OSi(OSiH3)3: SiCl3(CH2CH2CH3) + Si(OH)(OSiH3)3 → Si(OSiH3)3(OSiCl2(CH2CH2CH3)) + HCl", "note": "Its own record has doubts.", "ωB97M-V": -45.2, "PW6B95-D3(BJ)": -49.7, "PBE0-D3(BJ)": -39.9, "r²SCAN-D4": -40.9}, {"member": "a lone silanol (silica, as Si(OH)(OSiH3)3), at its Si–OH: SiCl3(CH2CH2CH3) + Si(OH)(OSiH3)3 → SiCl2(OH)(CH2CH2CH3) + SiCl(OSiH3)3", "note": "Its own record has doubts.", "ωB97M-V": -3.6, "PW6B95-D3(BJ)": -3.0, "PBE0-D3(BJ)": -3.0, "r²SCAN-D4": -3.7}, {"member": "a lone silanol, in its smallest model (silica, as SiH3OH), at its H–OSiH3: SiCl3(CH2CH2CH3) + SiH3OH → SiCl2(OSiH3)(CH2CH2CH3) + HCl", "note": "Its own record has doubts.", "ωB97M-V": -35.4, "PW6B95-D3(BJ)": -33.9, "PBE0-D3(BJ)": -29.6, "r²SCAN-D4": -33.9}, {"member": "a methoxy group (silica, as Si(OCH3)(OSiH3)3), at its C–OSi(OSiH3)3: SiCl3(CH2CH2CH3) + Si(OCH3)(OSiH3)3 → Si(OSiH3)3(OSiCl2(CH2CH2CH3)) + CH3Cl", "ωB97M-V": -67.1, "PW6B95-D3(BJ)": -72.4, "PBE0-D3(BJ)": -63.8, "r²SCAN-D4": -63.8}, {"member": "a methoxy group (silica, as Si(OCH3)(OSiH3)3), at its Si–OCH3: SiCl3(CH2CH2CH3) + Si(OCH3)(OSiH3)3 → SiCl2(OCH3)(CH2CH2CH3) + SiCl(OSiH3)3", "note": "Its own record has doubts.", "ωB97M-V": -5.9, "PW6B95-D3(BJ)": -5.3, "PBE0-D3(BJ)": -4.9, "r²SCAN-D4": -5.6}, {"member": "a methyl (a low-k SiOCH, as Si(CH3)(OSiH3)3), at its Si–CH3: SiCl3(CH2CH2CH3) + Si(CH3)(OSiH3)3 → SiCl2(CH3)(CH2CH2CH3) + SiCl(OSiH3)3", "ωB97M-V": -5.4, "PW6B95-D3(BJ)": -2.7, "PBE0-D3(BJ)": -5.1, "r²SCAN-D4": -6.3}, {"member": "a pair of neighbouring silanols (silica, as HOSiH2OSiH2OH), at its H–OSiH2OSiH2OH: SiCl3(CH2CH2CH3) + HOSiH2OSiH2OH → SiCl2(CH2CH2CH3)(OSiH2OSiH2OH) + HCl", "note": "Its own record has doubts.", "ωB97M-V": -44.6, "PW6B95-D3(BJ)": -44.9, "PBE0-D3(BJ)": -39.8, "r²SCAN-D4": -42.7}, {"member": "a silanol beside a fluoride (silica, as SiF(OH)(OSiH3)2), at its H–OSiF(OSiH3)2: SiCl3(CH2CH2CH3) + SiF(OH)(OSiH3)2 → SiCl2(CH2CH2CH3)(OSiF(OSiH3)2) + HCl", "note": "Its own record has doubts.", "ωB97M-V": -42.6, "PW6B95-D3(BJ)": -46.4, "PBE0-D3(BJ)": -37.3, "r²SCAN-D4": -38.7}, {"member": "a silanol beside a methyl (a low-k SiOCH, as Si(OH)(CH3)(OSiH3)2), at its H–OSi(CH3)(OSiH3)2: SiCl3(CH2CH2CH3) + Si(OH)(CH3)(OSiH3)2 → Si(CH3)(OSiH3)2(OSiCl2(CH2CH2CH3)) + HCl", "note": "Its own record has doubts.", "ωB97M-V": -47.6, "PW6B95-D3(BJ)": -51.1, "PBE0-D3(BJ)": -41.7, "r²SCAN-D4": -43.3}, {"member": "a silanol on nitride (silicon nitride, as Si(OH)(NH2)3), at its H–OSi(NH2)3: SiCl3(CH2CH2CH3) + Si(OH)(NH2)3 → Si(NH2)3(OSiCl2(CH2CH2CH3)) + HCl", "note": "Its own record has doubts.", "ωB97M-V": -43.4, "PW6B95-D3(BJ)": -42.4, "PBE0-D3(BJ)": -37.8, "r²SCAN-D4": -41.8}, {"member": "a silanone, which is an Si=O (silica, as Si(O)(OSiH3)2), at its Si–O: SiCl3(CH2CH2CH3) + Si(O)(OSiH3)2 → SiCl(OSiH3)2(OSiCl2(CH2CH2CH3))", "ωB97M-V": -323.8, "PW6B95-D3(BJ)": -323.0, "PBE0-D3(BJ)": -323.9, "r²SCAN-D4": -318.8}, {"member": "a silazane ring of two Si (silicon nitride, as cyclo[NHSiH2NHSiH2]), at its H–cyclo[NSiH2NHSiH2]: SiCl3(CH2CH2CH3) + cyclo[NHSiH2NHSiH2] → SiCl2(CH2CH2CH3)(cyclo[NSiH2NHSiH2]) + HCl", "note": "Its own record has doubts.", "ωB97M-V": -1.6, "PW6B95-D3(BJ)": -0.4, "PBE0-D3(BJ)": -0.6, "r²SCAN-D4": 1.9}, {"member": "a silazane ring of two Si (silicon nitride, as cyclo[NHSiH2NHSiH2]), at its Si–N: SiCl3(CH2CH2CH3) + cyclo[NHSiH2NHSiH2] → SiCl2(CH2CH2CH3)(NHSiH2NHSiH2Cl)", "note": "Its own record has doubts.", "ωB97M-V": -122.7, "PW6B95-D3(BJ)": -114.9, "PBE0-D3(BJ)": -124.5, "r²SCAN-D4": -122.3}, {"member": "a siloxane ring of four Si (silica, as cyclo[OSiH2OSiH2OSiH2OSiH2]), at its Si–O: SiCl3(CH2CH2CH3) + cyclo[OSiH2OSiH2OSiH2OSiH2] → SiCl2(CH2CH2CH3)(OSiH2OSiH2OSiH2OSiH2Cl)", "note": "Its own record has doubts.", "ωB97M-V": -33.6, "PW6B95-D3(BJ)": -38.5, "PBE0-D3(BJ)": -33.3, "r²SCAN-D4": -29.7}, {"member": "a siloxane ring of three Si (silica, as cyclo[OSiH2OSiH2OSiH2]), at its Si–O: SiCl3(CH2CH2CH3) + cyclo[OSiH2OSiH2OSiH2] → SiCl2(CH2CH2CH3)(OSiH2OSiH2OSiH2Cl)", "note": "Its own record has doubts.", "ωB97M-V": -45.3, "PW6B95-D3(BJ)": -47.2, "PBE0-D3(BJ)": -46.8, "r²SCAN-D4": -44.5}, {"member": "a siloxane ring of two Si (silica, as cyclo[OSiH2OSiH2]), at its Si–O: SiCl3(CH2CH2CH3) + cyclo[OSiH2OSiH2] → SiCl2(CH2CH2CH3)(OSiH2OSiH2Cl)", "ωB97M-V": -157.4, "PW6B95-D3(BJ)": -155.0, "PBE0-D3(BJ)": -156.6, "r²SCAN-D4": -157.7}, {"member": "a twofold Si, which is a silylene (silica, as SiH3OSiOSiH3): SiCl3(CH2CH2CH3) + SiH3OSiOSiH3 → SiCl(OSiH3)2(SiCl2(CH2CH2CH3))", "ωB97M-V": -133.9, "PW6B95-D3(BJ)": -147.2, "PBE0-D3(BJ)": -162.2, "r²SCAN-D4": -161.7}, {"member": "an E′ centre, which is a threefold Si with an unpaired electron (silica, as Si(OSiH3)3): SiCl3(CH2CH2CH3) + Si(OSiH3)3 → SiCl2(CH2CH2CH3) + SiCl(OSiH3)3", "ωB97M-V": -31.3, "PW6B95-D3(BJ)": -32.3, "PBE0-D3(BJ)": -31.2, "r²SCAN-D4": -29.4}, {"member": "an amino group (silicon nitride, as Si(NH2)4), at its H–NHSi(NH2)3: SiCl3(CH2CH2CH3) + Si(NH2)4 → Si(NH2)3(NHSiCl2(CH2CH2CH3)) + HCl", "ωB97M-V": 3.3, "PW6B95-D3(BJ)": 4.8, "PBE0-D3(BJ)": 5.2, "r²SCAN-D4": 7.4}, {"member": "an amino group (silicon nitride, as Si(NH2)4), at its Si–NH2: SiCl3(CH2CH2CH3) + Si(NH2)4 → SiCl2(NH2)(CH2CH2CH3) + SiCl(NH2)3", "note": "Its own record has doubts.", "ωB97M-V": -15.0, "PW6B95-D3(BJ)": -14.6, "PBE0-D3(BJ)": -14.8, "r²SCAN-D4": -14.4}, {"member": "an amino group on oxide (silicon oxynitride, as Si(NH2)(OSiH3)3), at its H–NHSi(OSiH3)3: SiCl3(CH2CH2CH3) + Si(NH2)(OSiH3)3 → Si(OSiH3)3(NHSiCl2(CH2CH2CH3)) + HCl", "ωB97M-V": 3.0, "PW6B95-D3(BJ)": 1.2, "PBE0-D3(BJ)": 5.1, "r²SCAN-D4": 8.8}, {"member": "an amino group on oxide (silicon oxynitride, as Si(NH2)(OSiH3)3), at its Si–NH2: SiCl3(CH2CH2CH3) + Si(NH2)(OSiH3)3 → SiCl2(NH2)(CH2CH2CH3) + SiCl(OSiH3)3", "note": "Its own record has doubts.", "ωB97M-V": -2.9, "PW6B95-D3(BJ)": -2.1, "PBE0-D3(BJ)": -2.1, "r²SCAN-D4": -3.0}, {"member": "an imide bridge (silicon nitride, as SiH3NHSiH3), at its H–N(SiH3)2: SiCl3(CH2CH2CH3) + SiH3NHSiH3 → SiCl2(N(SiH3)2)(CH2CH2CH3) + HCl", "note": "Its own record has doubts.", "ωB97M-V": 12.4, "PW6B95-D3(BJ)": 11.2, "PBE0-D3(BJ)": 14.8, "r²SCAN-D4": 18.6}, {"member": "an oxygen vacancy, which is an Si–Si bond (silica, as Si(OH)3(Si(OH)3)), at its Si–Si(OH)3: SiCl3(CH2CH2CH3) + Si(OH)3(Si(OH)3) → Si(OH)3(SiCl2(CH2CH2CH3)) + SiCl(OH)3", "ωB97M-V": -16.5, "PW6B95-D3(BJ)": -18.1, "PBE0-D3(BJ)": -17.8, "r²SCAN-D4": -18.1}, {"member": "boron's hydroxyl (silica, as B(OH)(OSiH3)2), at its H–OB(OSiH3)2: SiCl3(CH2CH2CH3) + B(OH)(OSiH3)2 → SiCl2(CH2CH2CH3)(OB(OSiH3)2) + HCl", "note": "Its own record has doubts.", "ωB97M-V": -19.4, "PW6B95-D3(BJ)": -17.8, "PBE0-D3(BJ)": -12.8, "r²SCAN-D4": -17.2}], "agreement": {"margin": 4.0, "all methods": {"on_each_member's_sign": {"agree": 25, "disagree": 0, "too_close_to_tell": 8}, "on_each_pair's_order": {"agree": 465, "disagree": 2, "too_close_to_tell": 61}}, "PW6B95-D3(BJ) against ωB97M-V": {"on_each_member's_sign": {"agree": 25, "disagree": 0, "too_close_to_tell": 8}, "on_each_pair's_order": {"agree": 473, "disagree": 0, "too_close_to_tell": 55}, "mean_difference": -0.742, "mean_absolute_difference_as_percent_of_the_mean_size": 5.7, "mean_absolute_difference_in_changes_between_members_as_percent_of_their_mean_size": 6.6}, "PBE0-D3(BJ) against ωB97M-V": {"on_each_member's_sign": {"agree": 27, "disagree": 0, "too_close_to_tell": 6}, "on_each_pair's_order": {"agree": 471, "disagree": 1, "too_close_to_tell": 56}, "mean_difference": 0.639, "mean_absolute_difference_as_percent_of_the_mean_size": 7.4, "mean_absolute_difference_in_changes_between_members_as_percent_of_their_mean_size": 8.5}, "r²SCAN-D4 against ωB97M-V": {"on_each_member's_sign": {"agree": 27, "disagree": 0, "too_close_to_tell": 6}, "on_each_pair's_order": {"agree": 476, "disagree": 0, "too_close_to_tell": 52}, "mean_difference": 0.864, "mean_absolute_difference_as_percent_of_the_mean_size": 6.5, "mean_absolute_difference_in_changes_between_members_as_percent_of_their_mean_size": 6.8}}}, {"quantity": "the enthalpy of the fastest path's highest saddle over the free reactants at 298 K, in kJ/mol", "methods_and_checks": ["Single points in def2-TZVPD in PySCF, on ωB97X-D3(BJ) structures (or in a few cases ωB97X-V's) that the learned potential OrbMol-v2 proposed, with harmonic thermal terms. Each is one reaction of free molecules in the gas, which was listed by rule, and the pair may react faster in another way. Against measurements on small molecules, ωB97M-V missed three of our five marks. Its reaction enthalpies are off by 7 kJ/mol on average (8%) in 27 cases with no transition metal, which passed, and by 20 (24%) in 14 with one, which missed. Its 16 rates of abstraction are off threefold on average, which passed. Its 12 other rates are off twentyfold, and their changes between like cases by 106%, which missed. The worst are its only two of transition metals: Ti(NMe2)4 with NH3 is ten million times too slow, for no known reason, and Fe(CO)4 with H2, which changes spin, 20,000 times too fast. Its 20 activation energies are off by 7 kJ/mol (42%), which missed. In that order CCSD(T), which lacks that Ti case, is off by 6%, 16%, elevenfold, eightfold and 21%. Four more cases have no calculated rate. Nearly all the rates are of silanes and germanes, and none is of Mo, W, Ru, Rh or Ir, nor of an exchange between centres, a silylation, an addition to an oxo or a transfer of O. The second reactant is a small molecule that stands for one site of a surface, and its other groups only cap the bonds that would go on into the solid. It's free in the gas, so it lacks the solid's stiffness, crowding and neighbouring sites, and a cap that bends round and binds can set a value or a trend. Each molecule is taken as a monomer, though some dimerise, as many of Al's do. No site's model was checked against a measurement on a surface. So a small difference between two sites may be chance."], "members": [{"member": "a K centre, which is a threefold Si with an unpaired electron (silicon nitride, as Si(NH2)3): SiCl3(CH2CH2CH3) + Si(NH2)3 → SiCl2(CH2CH2CH3) + SiCl(NH2)3", "ωB97M-V": 34.4, "PW6B95-D3(BJ)": 22.4, "PBE0-D3(BJ)": 22.3, "r²SCAN-D4": 25.1}, {"member": "a carbosilane ring of two Si (a low-k SiOCH, as cyclo[CH2SiH2CH2SiH2]), at its Si–C: SiCl3(CH2CH2CH3) + cyclo[CH2SiH2CH2SiH2] → SiCl2(CH2CH2CH3)(CH2SiH2CH2SiH2Cl)", "ωB97M-V": 170.2, "PW6B95-D3(BJ)": 158.5, "PBE0-D3(BJ)": 164.7, "r²SCAN-D4": 176.9}, {"member": "a fluoride (silica, as SiF(OSiH3)3), at its Si–F: SiCl3(CH2CH2CH3) + SiF(OSiH3)3 → SiFCl2(CH2CH2CH3) + SiCl(OSiH3)3", "ωB97M-V": 154.0, "PW6B95-D3(BJ)": 152.7, "PBE0-D3(BJ)": 161.4, "r²SCAN-D4": 161.4}, {"member": "a geminal silanol (silica, as Si(OH)2(OSiH3)2), at its H–OSi(OH)(OSiH3)2: SiCl3(CH2CH2CH3) + Si(OH)2(OSiH3)2 → Si(OH)(OSiH3)2(OSiCl2(CH2CH2CH3)) + HCl", "note": "Its own record has doubts.", "ωB97M-V": 47.3, "PW6B95-D3(BJ)": 42.8, "PBE0-D3(BJ)": 45.4, "r²SCAN-D4": 47.6}, {"member": "a hydride (silica, as SiH(OSiH3)3), at its H–Si(OSiH3)3: SiCl3(CH2CH2CH3) + SiH(OSiH3)3 → Si(OSiH3)3(SiCl2(CH2CH2CH3)) + HCl", "ωB97M-V": 238.2, "PW6B95-D3(BJ)": 220.6, "PBE0-D3(BJ)": 212.5, "r²SCAN-D4": 213.9}, {"member": "a hydride (silica, as SiH(OSiH3)3), at its Si–H: SiCl3(CH2CH2CH3) + SiH(OSiH3)3 → SiHCl2(CH2CH2CH3) + SiCl(OSiH3)3", "ωB97M-V": 164.8, "PW6B95-D3(BJ)": 152.7, "PBE0-D3(BJ)": 154.7, "r²SCAN-D4": 158.5}, {"member": "a hydride on nitride (silicon nitride, as SiH(NH2)3), at its Si–H: SiCl3(CH2CH2CH3) + SiH(NH2)3 → SiHCl2(CH2CH2CH3) + SiCl(NH2)3", "ωB97M-V": 123.7, "PW6B95-D3(BJ)": 113.0, "PBE0-D3(BJ)": 112.9, "r²SCAN-D4": 114.5}, {"member": "a hydroperoxide (silica, as Si(OOH)(OSiH3)3), at its H–OOSi(OSiH3)3: SiCl3(CH2CH2CH3) + Si(OOH)(OSiH3)3 → Si(OSiH3)3(OOSiCl2(CH2CH2CH3)) + HCl", "ωB97M-V": 81.1, "PW6B95-D3(BJ)": 79.0, "PBE0-D3(BJ)": 75.8, "r²SCAN-D4": 73.1}, {"member": "a lone silanol (silica, as Si(OH)(OSiH3)3), at its H–OSi(OSiH3)3: SiCl3(CH2CH2CH3) + Si(OH)(OSiH3)3 → Si(OSiH3)3(OSiCl2(CH2CH2CH3)) + HCl", "note": "Its own record has doubts.", "ωB97M-V": 46.3, "PW6B95-D3(BJ)": 41.2, "PBE0-D3(BJ)": 44.1, "r²SCAN-D4": 47.1}, {"member": "a lone silanol (silica, as Si(OH)(OSiH3)3), at its Si–OH: SiCl3(CH2CH2CH3) + Si(OH)(OSiH3)3 → SiCl2(OH)(CH2CH2CH3) + SiCl(OSiH3)3", "note": "Its own record has doubts.", "ωB97M-V": 69.4, "PW6B95-D3(BJ)": 65.3, "PBE0-D3(BJ)": 72.4, "r²SCAN-D4": 77.3}, {"member": "a lone silanol, in its smallest model (silica, as SiH3OH), at its H–OSiH3: SiCl3(CH2CH2CH3) + SiH3OH → SiCl2(OSiH3)(CH2CH2CH3) + HCl", "note": "Its own record has doubts.", "ωB97M-V": 58.0, "PW6B95-D3(BJ)": 57.1, "PBE0-D3(BJ)": 55.1, "r²SCAN-D4": 55.5}, {"member": "a methoxy group (silica, as Si(OCH3)(OSiH3)3), at its C–OSi(OSiH3)3: SiCl3(CH2CH2CH3) + Si(OCH3)(OSiH3)3 → Si(OSiH3)3(OSiCl2(CH2CH2CH3)) + CH3Cl", "ωB97M-V": 220.3, "PW6B95-D3(BJ)": 209.3, "PBE0-D3(BJ)": 227.5, "r²SCAN-D4": 210.7}, {"member": "a methoxy group (silica, as Si(OCH3)(OSiH3)3), at its Si–OCH3: SiCl3(CH2CH2CH3) + Si(OCH3)(OSiH3)3 → SiCl2(OCH3)(CH2CH2CH3) + SiCl(OSiH3)3", "note": "Its own record has doubts.", "ωB97M-V": 85.1, "PW6B95-D3(BJ)": 81.1, "PBE0-D3(BJ)": 91.5, "r²SCAN-D4": 97.2}, {"member": "a methyl (a low-k SiOCH, as Si(CH3)(OSiH3)3), at its Si–CH3: SiCl3(CH2CH2CH3) + Si(CH3)(OSiH3)3 → SiCl2(CH3)(CH2CH2CH3) + SiCl(OSiH3)3", "ωB97M-V": 262.8, "PW6B95-D3(BJ)": 250.8, "PBE0-D3(BJ)": 256.4, "r²SCAN-D4": 265.7}, {"member": "a pair of neighbouring silanols (silica, as HOSiH2OSiH2OH), at its H–OSiH2OSiH2OH, by way of its other OH: SiCl3(CH2CH2CH3) + HOSiH2OSiH2OH → SiCl2(CH2CH2CH3)(OSiH2OSiH2OH) + HCl", "note": "Only paths on which the neighbouring OH passes the proton on were sought here, and the direct one may be lower. Its own record has other doubts.", "ωB97M-V": 57.1, "PW6B95-D3(BJ)": 58.1, "PBE0-D3(BJ)": 49.4, "r²SCAN-D4": 49.5}, {"member": "a pair of neighbouring silanols (silica, as HOSiH2OSiH2OH), at its H–OSiH2OSiH2OH: SiCl3(CH2CH2CH3) + HOSiH2OSiH2OH → SiCl2(CH2CH2CH3)(OSiH2OSiH2OH) + HCl", "note": "The proton passes straight from the first OH. Its own record has other doubts.", "ωB97M-V": 49.8, "PW6B95-D3(BJ)": 49.4, "PBE0-D3(BJ)": 48.0, "r²SCAN-D4": 49.6}, {"member": "a silanol beside a fluoride (silica, as SiF(OH)(OSiH3)2), at its H–OSiF(OSiH3)2: SiCl3(CH2CH2CH3) + SiF(OH)(OSiH3)2 → SiCl2(CH2CH2CH3)(OSiF(OSiH3)2) + HCl", "note": "Its own record has doubts.", "ωB97M-V": 54.3, "PW6B95-D3(BJ)": 49.4, "PBE0-D3(BJ)": 51.6, "r²SCAN-D4": 53.2}, {"member": "a silanol beside a methyl (a low-k SiOCH, as Si(OH)(CH3)(OSiH3)2), at its H–OSi(CH3)(OSiH3)2: SiCl3(CH2CH2CH3) + Si(OH)(CH3)(OSiH3)2 → Si(CH3)(OSiH3)2(OSiCl2(CH2CH2CH3)) + HCl", "note": "Its own record has doubts.", "ωB97M-V": 42.0, "PW6B95-D3(BJ)": 37.5, "PBE0-D3(BJ)": 40.4, "r²SCAN-D4": 43.3}, {"member": "a silanol on nitride (silicon nitride, as Si(OH)(NH2)3), at its H–OSi(NH2)3: SiCl3(CH2CH2CH3) + Si(OH)(NH2)3 → Si(NH2)3(OSiCl2(CH2CH2CH3)) + HCl", "note": "Its own record has doubts.", "ωB97M-V": 35.1, "PW6B95-D3(BJ)": 35.8, "PBE0-D3(BJ)": 33.5, "r²SCAN-D4": 34.1}, {"member": "a silanone, which is an Si=O (silica, as Si(O)(OSiH3)2), at its Si–O: SiCl3(CH2CH2CH3) + Si(O)(OSiH3)2 → SiCl(OSiH3)2(OSiCl2(CH2CH2CH3))", "note": "Its path has no saddle, so no barrier was found beyond the reaction's own enthalpy."}, {"member": "a silazane ring of two Si (silicon nitride, as cyclo[NHSiH2NHSiH2]), at its H–cyclo[NSiH2NHSiH2]: SiCl3(CH2CH2CH3) + cyclo[NHSiH2NHSiH2] → SiCl2(CH2CH2CH3)(cyclo[NSiH2NHSiH2]) + HCl", "note": "Its own record has doubts.", "ωB97M-V": 43.7, "PW6B95-D3(BJ)": 43.4, "PBE0-D3(BJ)": 38.0, "r²SCAN-D4": 45.9}, {"member": "a silazane ring of two Si (silicon nitride, as cyclo[NHSiH2NHSiH2]), at its Si–N: SiCl3(CH2CH2CH3) + cyclo[NHSiH2NHSiH2] → SiCl2(CH2CH2CH3)(NHSiH2NHSiH2Cl)", "note": "Its own record has doubts.", "ωB97M-V": 26.6, "PW6B95-D3(BJ)": 23.8, "PBE0-D3(BJ)": 21.4, "r²SCAN-D4": 31.9}, {"member": "a siloxane ring of four Si (silica, as cyclo[OSiH2OSiH2OSiH2OSiH2]), at its Si–O: SiCl3(CH2CH2CH3) + cyclo[OSiH2OSiH2OSiH2OSiH2] → SiCl2(CH2CH2CH3)(OSiH2OSiH2OSiH2OSiH2Cl)", "note": "Its own record has doubts.", "ωB97M-V": 99.4, "PW6B95-D3(BJ)": 93.6, "PBE0-D3(BJ)": 99.9, "r²SCAN-D4": 110.3}, {"member": "a siloxane ring of three Si (silica, as cyclo[OSiH2OSiH2OSiH2]), at its Si–O: SiCl3(CH2CH2CH3) + cyclo[OSiH2OSiH2OSiH2] → SiCl2(CH2CH2CH3)(OSiH2OSiH2OSiH2Cl)", "note": "Its own record has doubts.", "ωB97M-V": 109.1, "PW6B95-D3(BJ)": 106.4, "PBE0-D3(BJ)": 109.6, "r²SCAN-D4": 116.6}, {"member": "a siloxane ring of two Si (silica, as cyclo[OSiH2OSiH2]), at its Si–O: SiCl3(CH2CH2CH3) + cyclo[OSiH2OSiH2] → SiCl2(CH2CH2CH3)(OSiH2OSiH2Cl)", "ωB97M-V": 27.0, "PW6B95-D3(BJ)": 26.7, "PBE0-D3(BJ)": 29.5, "r²SCAN-D4": 32.8}, {"member": "a twofold Si, which is a silylene (silica, as SiH3OSiOSiH3): SiCl3(CH2CH2CH3) + SiH3OSiOSiH3 → SiCl(OSiH3)2(SiCl2(CH2CH2CH3))", "ωB97M-V": 53.2, "PW6B95-D3(BJ)": 42.3, "PBE0-D3(BJ)": 32.8, "r²SCAN-D4": 33.2}, {"member": "an E′ centre, which is a threefold Si with an unpaired electron (silica, as Si(OSiH3)3): SiCl3(CH2CH2CH3) + Si(OSiH3)3 → SiCl2(CH2CH2CH3) + SiCl(OSiH3)3", "ωB97M-V": 46.1, "PW6B95-D3(BJ)": 31.5, "PBE0-D3(BJ)": 34.7, "r²SCAN-D4": 39.6}, {"member": "an amino group (silicon nitride, as Si(NH2)4), at its H–NHSi(NH2)3: SiCl3(CH2CH2CH3) + Si(NH2)4 → Si(NH2)3(NHSiCl2(CH2CH2CH3)) + HCl", "ωB97M-V": 22.9, "PW6B95-D3(BJ)": 22.9, "PBE0-D3(BJ)": 17.8, "r²SCAN-D4": 23.4}, {"member": "an amino group on oxide (silicon oxynitride, as Si(NH2)(OSiH3)3), at its H–NHSi(OSiH3)3: SiCl3(CH2CH2CH3) + Si(NH2)(OSiH3)3 → Si(OSiH3)3(NHSiCl2(CH2CH2CH3)) + HCl", "ωB97M-V": 40.6, "PW6B95-D3(BJ)": 35.6, "PBE0-D3(BJ)": 41.7, "r²SCAN-D4": 49.2}, {"member": "an imide bridge (silicon nitride, as SiH3NHSiH3), at its H–N(SiH3)2: SiCl3(CH2CH2CH3) + SiH3NHSiH3 → SiCl2(N(SiH3)2)(CH2CH2CH3) + HCl", "note": "Its own record has doubts.", "ωB97M-V": 68.1, "PW6B95-D3(BJ)": 67.1, "PBE0-D3(BJ)": 62.5, "r²SCAN-D4": 70.0}, {"member": "an oxygen vacancy, which is an Si–Si bond (silica, as Si(OH)3(Si(OH)3)), at its Si–Si(OH)3: SiCl3(CH2CH2CH3) + Si(OH)3(Si(OH)3) → Si(OH)3(SiCl2(CH2CH2CH3)) + SiCl(OH)3", "note": "The highest saddle is also held by another of the model's groups (Cl–H 2.11 Å, order 0.13). Unless that is a neighbouring group of the site itself, a surface may not offer it, so the saddle may lie too low.", "ωB97M-V": 205.1, "PW6B95-D3(BJ)": 183.1, "PBE0-D3(BJ)": 192.2, "r²SCAN-D4": 183.4}, {"member": "boron's hydroxyl (silica, as B(OH)(OSiH3)2), at its H–OB(OSiH3)2: SiCl3(CH2CH2CH3) + B(OH)(OSiH3)2 → SiCl2(CH2CH2CH3)(OB(OSiH3)2) + HCl", "note": "Its own record has doubts.", "ωB97M-V": 90.7, "PW6B95-D3(BJ)": 89.1, "PBE0-D3(BJ)": 89.1, "r²SCAN-D4": 88.9}], "agreement": {"margin": 4.0, "all methods": {"on_each_member's_sign": {"agree": 31, "disagree": 0}, "on_each_pair's_order": {"agree": 403, "disagree": 15, "too_close_to_tell": 47}}, "PW6B95-D3(BJ) against ωB97M-V": {"on_each_member's_sign": {"agree": 31, "disagree": 0}, "on_each_pair's_order": {"agree": 427, "disagree": 4, "too_close_to_tell": 34}, "mean_difference": -5.94, "mean_absolute_difference_as_percent_of_the_mean_size": 6.6, "mean_absolute_difference_in_changes_between_members_as_percent_of_their_mean_size": 9.0}, "PBE0-D3(BJ) against ωB97M-V": {"on_each_member's_sign": {"agree": 31, "disagree": 0}, "on_each_pair's_order": {"agree": 416, "disagree": 10, "too_close_to_tell": 39}, "mean_difference": -4.44, "mean_absolute_difference_as_percent_of_the_mean_size": 6.9, "mean_absolute_difference_in_changes_between_members_as_percent_of_their_mean_size": 11.1}, "r²SCAN-D4 against ωB97M-V": {"on_each_member's_sign": {"agree": 31, "disagree": 0}, "on_each_pair's_order": {"agree": 408, "disagree": 11, "too_close_to_tell": 46}, "mean_difference": -1.52, "mean_absolute_difference_as_percent_of_the_mean_size": 7.5, "mean_absolute_difference_in_changes_between_members_as_percent_of_their_mean_size": 14.1}}}]}